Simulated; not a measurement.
{"property": "nucleation of a metal on a surface: a small cluster, flat against heaped", "metal": "Cu", "atoms": 2, "substrate": "θ-TaN(0001), with a full layer of NH in the places of the next N", "series": ["Cu clusters on θ-TaN(0001), with a full layer of NH in the places of the next N, by the number of atoms", "Clusters of 2 atoms on θ-TaN(0001), with a full layer of NH in the places of the next N, by the metal", "Clusters of 2 Cu atoms, by the substrate"], "slab": "The slab was cut from the bulk crystal, with 7 atomic layers, and Ta outermost on both sides before its top was covered. The lowest 3 are held at the bulk's places. Its cell has 108 atoms. θ-TaN has the structure of WC, and isn't the usual hexagonal phase, ε. Barrier films are mostly cubic or amorphous. The full, ordered layer is an idealised ending.", "method": "Plane-wave PAW DFT, with a dipole correction, a 3×3 k-mesh and 0.15 eV of Gaussian smearing, from which the energies are extrapolated to none. PBEsol (cutoff 510 eV) chose the structures. r²SCAN+rVV10 (510 eV) and RPBE (510 eV) relaxed those again wherever they give a value, with no wider search. All are on r²SCAN+rVV10's lattice. In the DFT code each final energy had a search for lower electronic states with collinear spins, which doesn't try every magnetic order. There is no spin–orbit, zero-point or thermal term, and no vibrations were calculated. The free atom is in each method's lowest state, which needn't be the real atom's.", "search": "The learned potentials PET-MAD-S v1.6.0 and PET-OMat-S v1.0.0 (with D3) and a third one relaxed 438 random, grown and altered starts, some of them as deep as the lone adatom, and any that split or came within 4.3 Å of its periodic image was dropped. PBEsol at 450 eV on a 2×2 k-mesh shifted off Γ began to relax 14 of their low structures, and went on with 9, of which 5 had the full settings. A potential also chose some of the relaxations' steps, but every structure here ends on DFT's own forces (at most 0.06 eV/Å, or 0.08 in the other relaxed methods).", "definitions": "A cluster is heaped if an atom sits on top of others, or stands over 1.2 Å above one and clearly further from the slab, so an upright one counts. Any other is called flat, and can be tilted, puckered or even three-dimensional. Either may be a saddle. One under which a bond of the slab has parted counts apart, as reacted. Reactions, alloying and defects weren't searched for. But for their difference, the energies are of the lower of flat and heaped, and a positive binding is a gain.", "known_errors": "This method missed our own marks against measurements. In r²SCAN+rVV10, dimers' binding on metals had a median error of 47% (0.09 eV; always guessing the measured median gives 34%), too strong in 6 of 14, with the right sign in 10 of 11 changes over 0.1 eV. Lone atoms' binding, nearly all on metals, had a median error of 26% (0.53 eV; always guessing the measured median gives 15%), too strong in 21 of 26, with the right sign in 48 of 62 changes over 0.1 eV. Whether the flat cluster of six is the lower gave the observed wetting in 50 of 59 pairs, and wrongly said 'wets' in 9 and 'does not wet' in 0, while guessing that metals alone are wetted gets 50. No nitride, silica or passivated face was among these. A search of twice the effort from another seed, on 25 random pairs of this sort, ended over 0.1 eV lower for 8 of 129 structures and as much higher for 1 (by at most 1.2 eV, or 11% of that one's binding against free atoms). It found 6 forms that the first hadn't, and missed 3. With a denser mesh (and a metal one layer thicker) or a wider sheet, the binding per atom of 12 clusters of four against free atoms moved by at most 0.09 eV (2%). Heaped less flat moved by at most 0.11 eV (10% of its mean size), but for one case whose new search missed the lowest heap, by 2.0 eV.", "doubts": ["Some of these results are doubtful; see the notes after them."], "energies_eV": {"heaped less flat, for the whole cluster (positive if flat is lower)": {"PBEsol": 0.22, "r²SCAN+rVV10": 0.17, "RPBE": -0.68}, "binding per atom, against lone adatoms": {"PBEsol": 0.07, "r²SCAN+rVV10": 0.09, "RPBE": 0.4}, "binding of the last atom, against a lone adatom": {"PBEsol": 0.14, "r²SCAN+rVV10": 0.17, "RPBE": 0.81}, "energy per atom over the bulk metal": {"PBEsol": 1.99, "r²SCAN+rVV10": 2.06, "RPBE": 1.81}, "binding per atom, against free atoms": {"PBEsol": 2.09, "r²SCAN+rVV10": 2.07, "RPBE": 1.23}}, "agreement_on_the_sign": {"heaped less flat, for the whole cluster (positive if flat is lower)": "the methods disagree", "binding per atom, against lone adatoms": "all 3 methods agree"}, "structures_in_PBEsol": {"surface_cell_ang": [[10.15, 0.0], [-5.07, 8.79]], "flat": {"shape": "a line", "raised_atoms": 0, "distances_between_neighbours_ang": [2.48], "each_atom's_nearest_in_the_slab_ang": ["N 1.89, N 1.95, N 2.12", "N 1.89, N 1.95, N 2.11"], "heights_over_the_clean_slab's_highest_atom_but_H_ang": [0.91, 0.91], "largest_move_of_a_slab_atom_but_H_ang": 0.64, "bader_charge_e": 0.9, "atoms'_Hirshfeld_moments_muB": [0.0, 0.0], "moment_of_the_cell_muB": 0.0, "work_function_eV": 2.75, "binding_within_the_cluster_lifted_off_and_frozen_eV": 2.16, "binding_of_that_frozen_cluster_to_the_slab_eV": 2.02, "distance_to_its_periodic_image_ang": 8.1, "atoms_from_its_middle_ang": ["Cu 0.00 -1.24 0.00", "Cu 0.00 1.24 0.00"], "nearest_slab_atoms_ang": ["N -1.34 0.00 -0.49", "N 1.75 -1.49 -0.81", "N 1.75 1.49 -0.81", "N -0.88 2.97 -0.83", "N -0.88 -2.98 -0.83", "H 2.29 -1.48 0.06", "H 2.29 1.48 0.06", "H -1.04 3.32 0.12", "H -1.05 -3.32 0.12", "H -2.13 0.00 0.16", "Ta 0.91 0.00 -2.13", "Ta -1.73 1.46 -2.09", "Ta -1.73 -1.47 -2.09", "Ta 0.83 2.92 -2.11", "Ta 0.83 -2.93 -2.11"]}, "heaped": {"shape": "a line", "raised_atoms": 1, "distances_between_neighbours_ang": [2.24], "each_atom's_nearest_in_the_slab_ang": ["H 3.18, H 3.18, H 3.19", "N 2.06, N 2.07, N 2.07, H 2.11, H 2.11, H 2.11"], "heights_over_the_clean_slab's_highest_atom_but_H_ang": [3.39, 1.15], "largest_move_of_a_slab_atom_but_H_ang": 0.06, "bader_charge_e": 0.11, "atoms'_Hirshfeld_moments_muB": [0.0, 0.0], "moment_of_the_cell_muB": 0.0, "work_function_eV": 4.01, "binding_within_the_cluster_lifted_off_and_frozen_eV": 2.43, "binding_of_that_frozen_cluster_to_the_slab_eV": 1.53, "distance_to_its_periodic_image_ang": 10.1, "atoms_from_its_middle_ang": ["Cu 0.00 0.00 1.12", "Cu 0.00 0.00 -1.12"], "nearest_slab_atoms_ang": ["N -0.87 -1.51 -2.23", "N -0.87 1.51 -2.23", "N 1.74 0.00 -2.24", "H 2.10 0.00 -1.27", "H -1.05 1.82 -1.27", "H -1.06 -1.83 -1.27", "Ta -1.69 0.00 -3.49", "Ta 0.84 -1.46 -3.49", "Ta 0.84 1.46 -3.49", "H -3.37 0.00 -1.25", "H 1.68 -2.92 -1.25", "H 1.68 2.92 -1.25"]}}, "lone_adatom": {"binding_against_the_free_atom_eV": {"PBEsol": 2.02, "r²SCAN+rVV10": 1.99, "RPBE": 0.83}, "in_PBEsol": {"each_atom's_nearest_in_the_slab_ang": ["N 1.94, N 1.94, N 1.94"], "heights_over_the_clean_slab's_highest_atom_but_H_ang": [0.91], "largest_move_of_a_slab_atom_but_H_ang": 0.13, "bader_charge_e": 0.52, "atoms'_Hirshfeld_moments_muB": [0.0], "moment_of_the_cell_muB": 0.0, "work_function_eV": 2.74}}, "free_atom's_unpaired_electrons": {"PBEsol": 1.0, "r²SCAN+rVV10": 1.0, "RPBE": 1.0}, "bulk_metal_cohesive_energy_eV": {"PBEsol": 4.08, "r²SCAN+rVV10": 4.14, "RPBE": 3.04}, "clean_slab_in_PBEsol": {"work_function_eV": 2.85}, "notes_on_the_results": {"doubts": ["The lone adatom is only metastable. A separate search found one that stretches or opens a bond of the surface, and is more strongly bound by 0.34 eV in RPBE (29% of its binding).", "The program questioned the state or energy of the lone adatom in r²SCAN+rVV10 (lower_energy_magnetic_state, unconfirmed_state), the heaped cluster in r²SCAN+rVV10 (lower_energy_magnetic_state, unconfirmed_state) and the clean slab in r²SCAN+rVV10 (lower_energy_magnetic_state).", "The clean slab is magnetic in r²SCAN+rVV10, which may be an artefact, and the energies there include whatever of that magnetism the metal quenches."]}, "run_times": ["relaxations with a learned potential, and not DFT, 5 runs (109 to 110 atoms): 1 to 7 s each on one shared H100.", "search for a cluster's structures on the learned potential PET-MAD-S v1.6.0, 2 runs (109 to 110 atoms): 159 to 653 s each on 8 vCPUs (AMD EPYC).", "search for a cluster's structures on the learned potential PET-OMat-S v1.0.0, 2 runs (109 to 110 atoms): 159 to 505 s each on 8 vCPUs (AMD EPYC).", "PBEsol points of a first look at a cluster (first steps chosen on PET-MAD-S v1.6.0, corrected to them), in the DFT code, 8 runs (109 to 110 atoms): 119 to 303 s each on 8 vCPUs (AMD EPYC, Intel Xeon).", "PBEsol points of a first look at a cluster (first steps chosen on PET-OMat-S v1.0.0, corrected to them), in the DFT code, 7 runs (109 to 110 atoms): 118 to 181 s each on 8 vCPUs (AMD EPYC).", "PBEsol points of a first look at a cluster, in the DFT code, 6 runs (109 to 110 atoms): 101 to 192 s each on 8 vCPUs (AMD EPYC, Intel Xeon).", "PBEsol points that relax a cluster, with the search for lower states (first steps chosen on PET-MAD-S v1.6.0, corrected to them), in the DFT code, 3 runs (110 atoms): 623 to 1,467 s each on 32 vCPUs (Intel Xeon).", "PBEsol points that relax a cluster, with the search for lower states, in the DFT code, 3 runs (109 to 110 atoms): 583 to 621 s each on 32 vCPUs (AMD EPYC, Intel Xeon).", "search for a cluster's structures at the lone adatom's depth, on the learned potential PET-MAD-S v1.6.0, 2 runs (110 atoms): 82 to 89 s each on 16 vCPUs (AMD EPYC).", "search for a cluster's structures at the lone adatom's depth, on the learned potential PET-OMat-S v1.0.0, 2 runs (110 atoms): 50 s each on 16 vCPUs (Intel Xeon).", "PBEsol points that relax a cluster (first steps chosen on PET-MAD-S v1.6.0, corrected to them), in the DFT code (110 atoms): 442 s on 8 vCPUs (Intel Xeon).", "PBEsol points that relax a cluster (first steps chosen on PET-OMat-S v1.0.0, corrected to them), in the DFT code (110 atoms): 661 s on 8 vCPUs (Intel Xeon).", "PBEsol points that relax a cluster, with the search for lower states (first steps chosen on PET-OMat-S v1.0.0, corrected to them), in the DFT code (110 atoms): 1,306 s on 32 vCPUs (Intel Xeon).", "PBEsol points of a first look at a cluster (first steps chosen on PET-OMat-S v1.0.0, corrected to them), in the DFT code (110 atoms): 33 s on one H100.", "r²SCAN+rVV10 points that relax a cluster, with the search for lower states (first steps chosen on PET-MAD-S v1.6.0, corrected to them), in the DFT code (110 atoms): 3,403 s on 32 vCPUs (Intel Xeon).", "RPBE points that relax a cluster, with the search for lower states (first steps chosen on PET-MAD-S v1.6.0, corrected to them), in the DFT code (110 atoms): 502 s on 32 vCPUs (AMD EPYC).", "PBEsol single points of a cluster lifted off its slab, with the search for lower states, in the DFT code, 2 runs (2 atoms): 8 to 23 s each on 8 vCPUs (AMD EPYC, Intel Xeon).", "r²SCAN+rVV10 points that relax a cluster, with the search for lower states, in the DFT code, 3 runs (109 to 110 atoms): 4,052 to 5,356 s each on 32 vCPUs (AMD EPYC).", "RPBE points that relax a cluster, with the search for lower states, in the DFT code, 3 runs (109 to 110 atoms): 771 to 1,209 s each on 32 vCPUs (AMD EPYC, Intel Xeon).", "r²SCAN+rVV10 relaxation of a clean slab (108 atoms): 5,467 s on 16 vCPUs (AMD EPYC).", "PBEsol relaxation of a clean slab, 2 runs (108 atoms): 94 to 536 s each on 16 vCPUs (AMD EPYC).", "test of whether clusters break a slab's bonds, on the learned potential PET-MAD-S v1.6.0 (112 atoms): 181 s on 4 vCPUs (AMD EPYC).", "test of whether clusters break a slab's bonds, on the learned potential PET-OMat-S v1.0.0 (112 atoms): 102 s on 4 vCPUs (AMD EPYC).", "drawing of a cluster's random starts, 14 runs (109 to 114 atoms): 1 to 3 s each on 4 vCPUs (AMD EPYC).", "RPBE relaxation of a clean slab, 2 runs (108 atoms): 120 to 1,288 s each on 16 vCPUs (AMD EPYC).", "PBEsol points of a first look at a cluster, in the DFT code, 3 runs (109 atoms): 125 to 271 s each on 16 vCPUs (AMD EPYC, Intel Xeon).", "PBEsol points of a first look at a cluster (first steps chosen on PET-MAD-S v1.6.0, corrected to them), in the DFT code, 3 runs (109 atoms): 183 to 215 s each on 16 vCPUs (AMD EPYC).", "PBEsol points of a first look at a cluster (first steps chosen on PET-OMat-S v1.0.0, corrected to them), in the DFT code, 2 runs (109 atoms): 179 to 208 s each on 16 vCPUs (AMD EPYC, Intel Xeon).", "PBEsol single point of a clean slab, with the search for lower states, in the DFT code (108 atoms): 505 s on 16 vCPUs (AMD EPYC).", "PBEsol states of a free atom in the DFT code (1 atoms): 11 s on 8 vCPUs (AMD EPYC).", "PBEsol relaxation of a bulk metal in the DFT code (1 atoms): 8 s on 8 vCPUs (AMD EPYC).", "r²SCAN+rVV10 single point of a clean slab, with the search for lower states, in the DFT code (108 atoms): 3,111 s on 16 vCPUs (AMD EPYC).", "r²SCAN+rVV10 states of a free atom in the DFT code (1 atoms): 30 s on 8 vCPUs (AMD EPYC).", "r²SCAN+rVV10 relaxation of a bulk metal in the DFT code (1 atoms): 10 s on 8 vCPUs (AMD EPYC).", "RPBE single point of a clean slab, with the search for lower states, in the DFT code (108 atoms): 939 s on 16 vCPUs (AMD EPYC).", "RPBE states of a free atom in the DFT code (1 atoms): 12 s on 8 vCPUs (AMD EPYC).", "RPBE relaxation of a bulk metal in the DFT code (1 atoms): 8 s on 8 vCPUs (AMD EPYC)."]}